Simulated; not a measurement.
{"material": "Fm-3m ZrB₁₂(100) on R-3m GeSb₂Te₄(0001)", "family": "metals on semiconductors and insulators", "design": {"substrate": "GeSb2Te4", "film": "ZrB12", "fit": 1}, "method": "One abrupt interface between two stoichiometric slabs in vacuum, at 0 K, with the film strained to the substrate. Indices are on the axes of each space group's standard setting. Each crystal was relaxed beforehand in r²SCAN+rVV10 in VASP. The learned potential PET-MAD ranked its faces and endings, and with D3 chose the arrangement, and but for magnetic metals and some other magnets set the film's thinning and inner displacements and each slab's far face, which DFT holds as they are. r²SCAN+rVV10 in our DFT code (PAW, 480 eV, dipole correction) relaxed up to 6 Å on each side of the interface, and the same atoms of each slab alone, for up to three pairs of endings. The values are those of the pair with the highest work of separation less the cost of its two cuts, which is the potential's less what the bare slabs gain in DFT. Band edges are those of the unstrained bulk crystals in HSE06, plus any spin–orbit shift, lined up by the atoms' potentials in each slab's middle, and followed to the interface along any field there. The spin–orbit shifts of GeSb₂Te₄ are HSE06's own, on that build. They're how far the whole zone's edges move, against the mean potential, when the coupling is turned on.", "check_against_measurements": {"summary": "The barriers were compared with published measurements on 249 pairs, whatever face was measured and with a pair's two barriers related by its measured gap, and were 0.45 eV off for electrons and 0.53 for holes (root mean square), with the largest misses on wide gaps. Their differences between two substrates under one metal beat predicting none, though for electrons only narrowly without the gaps of over 5 eV, but those between two metals on one substrate didn't: they were 0.44 eV off against 0.38, though 70% of those measured at 0.2 eV or more had the right sign. The works were compared with those of 62 pairs, mostly from liquid drops on ceramics or glass and then raised by 28% (the median by which the solid metals' calculated surface energies exceed their liquids' measured surface tensions), and were 0.76 J/m² too high on average, most of all on nitrides, SiC and diamond, and their differences were worse than predicting none (1.04 against 0.54 J/m²). The dipole is unchecked. Where two metals' barriers were calculated to differ by 0.65 eV or more, the measured difference was typically a third of that, so a ranking of metals is the calculation's, and may not hold in real contacts. The 25 electron barriers that were calculated at 0.6 eV or less, with 1.5 eV or more for holes, were 0.5 eV too low on average. About a fifth of the library was added after this comparison: most of its magnets, ordered alloys and semimetals, every crystal of over 24 atoms, and those with Pr, Nd or a noble gas. Eleven electron barriers with those metals, seven of them Cr's, were then 0.77 eV off, or 0.43 without Cr on BN, which was 2.2 eV too low. Three more were stopped unfinished.", "properties": {"electron barrier": {"bar": "missed, with an error in a change of substrate of 0.63 eV, against a bar of 0.40 and 1.31 for predicting no change", "least_change_taken_as_resolved": "0.65 eV"}, "hole barrier": {"bar": "missed, with an error in a change of substrate of 0.80 eV, against a bar of 0.40 and 1.71 for predicting no change", "least_change_taken_as_resolved": "0.8 eV"}}, "failed": {"a barrier's change between two metals on one substrate": "an error of 0.44 eV, against a bar of 0.40 and 0.38 for predicting no change", "work of separation": "an error in a change of 1.04 J/m², against a bar of 0.45 and 0.54 for predicting no change"}}, "known_limit": "Against measurements of liquid metals on crystals with a gap, this method's works of separation did worse than predicting no change. They are those of ideal, clean faces, and can be many times the measured ones, above all on diamond, SiC and nitrides. Our DFT code often warns that a k-mesh, which is shifted off Γ, lacks the crystal's symmetry. For 107 bulk crystals with that warning, the HSE06 gaps were within 0.1 eV of VASP's. Its effect on the slabs is untested.", "warnings": ["GeSb₂Te₄ is a small ordered cell, which stands for a crystal whose mixed atoms are usually disordered. Its gap and band edges may differ from a random one's by a few tenths of an eV.", "Nothing tests how far the two crystals would react in time, or whether this interface could be grown. Other faces, endings or oxygen contents can give very different values."], "caution": "Some of these results are doubtful; see the notes after them.", "substrate": {"formula": "GeSb2Te4", "space_group": "R-3m", "lattice_lengths_A": [4.26, 4.26, 41.25], "face": "(0001)", "cells_in_the_ending": 1, "outer_planes_before_relaxing": "Te, Sb at 1.7 Å", "on_the_relaxed_bare_face": "each element's outermost atom lies at a depth of 0.0 Å for Te, 1.7 Å for Sb and 5.4 Å for Ge", "hse06_gap_eV": 0.12, "r2scan_rvv10_gap_without_spin_orbit_coupling_eV": 0.31, "spin_orbit_coupling_included": true, "bare_ionisation_energy_eV": 4.57, "bare_electron_affinity_eV": 4.44}, "film": {"formula": "ZrB12", "space_group": "Fm-3m", "lattice_lengths_A": [7.388, 7.388, 7.388], "face": "(100)", "cells_in_the_ending": 1, "outer_planes_before_relaxing": "ZrB₄, B₄ at 1.3 Å, B₄ at 2.4 Å", "on_the_relaxed_bare_face": "each element's outermost atom lies at a depth of 0.0 Å for B and 0.4 Å for Zr", "note": "The lattice lengths are the unstrained crystal's, and the bare levels the strained film's.", "bare_work_function_eV": 4.03}, "fit": "3 cells of ZrB₁₂(100) on 5 of GeSb₂Te₄(0001), with [001] along [10-10], in 78.6 Å² and 187 atoms; the film is strained by −0.1% and −3.9% in the plane and +1.1% along its normal", "values": {"electron_barrier_eV": -0.03, "hole_barrier_eV": 0.16, "work_of_separation_J_per_m2": 0.78, "shortest_distance_across_A": 2.28, "interface_dipole_eV": -0.38}, "standard_errors": {}, "definitions": {"electron_barrier_eV": "The substrate's conduction edge less the Fermi level.", "hole_barrier_eV": "The Fermi level less the substrate's valence edge.", "work_of_separation_J_per_m2": "The energy to part the interface into two relaxed slabs, with the film still strained.", "shortest_distance_across_A": "The shortest distance between an atom of the substrate and one of the film.", "interface_dipole_eV": "How far joining raises the film's levels against the substrate's, from where a common vacuum level puts them."}, "search": ["the learned potential PET-MAD, with D3's dispersion, relaxed 32 placings of 2 pairs of endings, and has a work of separation of 0.86 J/m² for this one", "GeSb₂Te₄ ends, before relaxing and in one cell of its face, in Te, Sb at 1.7 Å", "ZrB₁₂ ends, before relaxing and in one cell of its face, in ZrB₄, B₄ at 1.3 Å, B₄ at 2.4 Å"], "other_endings": ["in the same DFT with ZrB₁₂ ending in B₄, B₄ at 1.2 Å, ZrB₄ at 2.4 Å, which ranks 0.11 J/m² behind: electron barrier −0.04 eV, hole barrier 0.17 eV, dipole +0.32 eV and work of separation 0.69 J/m², with a bare work function of 4.72 eV for ZrB₁₂ and B–Te nearest across (its joined cell's furthest atom, of B, moved 0.44 Å; less sure, for a negative barrier)"], "bonding": "shortest distance across 2.28 Å (B–Te, the film's atom first); contacts within 1.17 times their covalent radii and 0.7 Å of both atoms' shortest: B–Te 6.4 per nm² at 2.28–2.49 Å, Zr–Te 2.5 per nm² at 3.21–3.22 Å", "structure": {"cell_A": [[0.0, 7.378, 0.0], [-10.65, -3.689, 0.0], [0.0, 0.0, 50.4]], "symbols": "Te Sb Te Ge Te Sb Te Te Sb Te Ge Te Sb Te Te Sb Te Ge Te Sb Te Te Sb Te Ge Te Sb Te Te Sb Te Ge Te Sb Te Te Sb Te Ge Te Sb Te Te Sb Te Ge Te Sb Te Te Sb Te Ge Te Sb Te Te Sb Te Ge Te Sb Te Te Sb Te Ge Te Sb Te B B B B B B B B Zr B B B B B B B B B B B B Zr B B B B B B B B B B B B Zr B B B B B B B B B B B B Zr B B B B B B B B B B B B Zr B B B B B B B B B B B B Zr B B B B B B B B B B B B Zr B B B B B B B B B B B B Zr B B B B B B B B B B B B Zr B B B B", "substrate_atoms": 70, "positions_from_the_learned_potential_A": [[-8.52, 2.46, 6.7], [-6.38, 1.23, 8.4], [-8.52, 0.0, 10.41], [-8.52, 2.46, 12.06], [-6.39, 1.23, 13.75], [-6.39, 3.69, 15.76], [-8.52, 2.46, 17.46], [-6.39, 1.23, 20.42], [-8.52, 0.0, 22.12], [-8.52, 2.46, 24.12], [-6.39, 1.23, 25.81], [-6.35, 3.63, 27.52], [-8.51, 2.49, 29.5], [-6.35, 1.22, 31.05], [-4.26, 2.46, 6.7], [-2.12, 1.23, 8.4], [-4.26, 0.0, 10.41], [-4.26, 2.46, 12.06], [-2.13, 1.23, 13.75], [-2.13, 3.69, 15.76], [-4.26, 2.46, 17.46], [-2.13, 1.23, 20.42], [-4.26, 0.0, 22.12], [-4.26, 2.46, 24.12], [-2.13, 1.23, 25.81], [-2.07, 3.74, 27.51], [-4.35, 2.44, 29.37], [-2.01, 1.23, 31.88], [-6.39, -1.23, 6.7], [-4.25, 4.92, 8.4], [-6.39, 3.69, 10.41], [-6.39, -1.23, 12.06], [-4.26, 4.92, 13.75], [-4.26, -0.0, 15.76], [-6.39, -1.23, 17.46], [-4.26, 4.92, 20.42], [-6.39, 3.69, 22.12], [-6.39, -1.23, 24.12], [-4.26, 4.92, 25.81], [-4.26, 0.08, 27.45], [-6.28, -1.24, 29.46], [-4.39, 4.9, 32.1], [-10.65, -1.23, 6.7], [-8.51, -2.46, 8.4], [-10.65, -3.69, 10.41], [-10.65, -1.23, 12.06], [-8.52, -2.46, 13.75], [-8.52, -0.0, 15.76], [-10.65, -1.23, 17.46], [-8.52, -2.46, 20.42], [-10.65, -3.69, 22.12], [-10.65, -1.23, 24.12], [-8.52, -2.46, 25.81], [-8.54, -0.05, 27.65], [-0.03, 2.43, 29.52], [-8.39, -2.41, 31.22], [-2.13, 6.15, 6.7], [-10.64, 1.23, 8.4], [-2.13, 3.69, 10.41], [-2.13, 6.15, 12.06], [-0.0, 4.92, 13.75], [-0.0, 7.38, 15.76], [-2.13, 6.15, 17.46], [-0.0, 4.92, 20.42], [-2.13, 3.69, 22.12], [-2.13, 6.15, 24.12], [-0.0, 4.92, 25.81], [-0.09, 7.33, 27.56], [-2.21, 6.08, 29.4], [-0.14, 4.94, 31.15], [-4.19, 2.64, 43.69], [-4.19, -0.18, 43.7], [-1.46, 4.92, 43.63], [-6.93, 4.92, 43.64], [-4.19, 3.99, 42.82], [-4.19, 5.85, 42.83], [-2.78, 4.92, 42.61], [-5.61, 4.92, 42.62], [-4.19, 1.23, 41.17], [-3.02, 3.66, 41.41], [-5.36, -1.2, 41.41], [-5.36, 3.66, 41.41], [-3.02, 6.18, 41.41], [-4.19, -1.17, 40.13], [-4.19, 3.64, 40.13], [-5.37, 4.92, 40.12], [-3.01, 4.92, 40.12], [-4.19, -0.03, 38.91], [-4.19, 2.49, 38.91], [-6.53, 4.92, 38.9], [-1.85, 4.92, 38.9], [-4.2, 4.93, 37.72], [-6.52, 3.69, 37.65], [-5.36, 2.49, 37.63], [-1.8, 3.65, 37.62], [-2.97, 2.46, 37.62], [-4.16, 2.48, 36.34], [-4.16, -0.01, 36.34], [-1.88, 4.92, 36.36], [-6.5, 4.92, 36.41], [-4.24, 3.59, 35.07], [-4.24, -1.13, 35.07], [-3.1, 4.92, 35.2], [-5.44, 4.92, 35.11], [-4.22, 1.23, 34.22], [-3.01, 3.9, 33.83], [-5.5, -1.13, 33.91], [-5.5, 3.6, 33.9], [-3.01, 5.94, 33.83], [-0.64, 6.33, 43.69], [-0.64, 3.51, 43.7], [-8.56, -2.46, 43.63], [-3.38, 1.23, 43.64], [-0.64, 0.3, 42.82], [-0.64, 2.16, 42.83], [-9.88, -2.46, 42.61], [-2.06, 1.23, 42.62], [-0.64, 4.92, 41.17], [-10.12, 3.66, 41.41], [-1.81, 2.49, 41.41], [-1.81, -0.02, 41.41], [-10.12, -1.2, 41.41], [-0.64, 2.51, 40.13], [-0.64, -0.05, 40.13], [-1.82, 1.23, 40.12], [-10.11, -2.46, 40.12], [-0.64, 3.66, 38.91], [-0.64, 6.18, 38.91], [-2.98, 1.23, 38.9], [-8.95, -2.46, 38.9], [-0.65, 1.23, 37.86], [-2.97, 0.01, 37.62], [-1.8, 6.19, 37.62], [-8.99, 3.71, 37.64], [-10.15, 2.51, 37.61], [-0.66, 6.2, 36.26], [-0.66, 3.65, 36.26], [-9.01, -2.46, 36.33], [-2.9, 1.23, 36.31], [-0.63, -0.12, 34.87], [-0.63, 2.58, 34.87], [-10.0, -2.45, 34.92], [-1.85, 1.23, 34.95], [-0.57, 4.92, 34.16], [-9.78, 3.42, 34.08], [-1.94, 2.6, 33.71], [-1.94, -0.14, 33.72], [-9.78, -0.95, 34.09], [-7.74, -1.05, 43.69], [-7.74, 3.51, 43.7], [-5.01, 1.23, 43.63], [-10.48, 1.23, 43.64], [-7.74, 0.3, 42.82], [-7.74, 2.16, 42.83], [-6.33, 1.23, 42.61], [-9.16, 1.23, 42.62], [-7.74, -2.46, 41.17], [-6.57, -0.03, 41.41], [-8.91, 2.49, 41.41], [-8.91, -0.02, 41.41], [-6.57, 2.49, 41.41], [-7.74, 2.51, 40.13], [-7.74, -0.05, 40.13], [-8.92, 1.23, 40.12], [-6.56, 1.23, 40.12], [-7.74, 3.66, 38.91], [-7.74, -1.2, 38.91], [-10.08, 1.23, 38.9], [-5.4, 1.23, 38.9], [-7.72, 1.24, 37.52], [-10.15, -0.04, 37.61], [-8.99, -1.25, 37.64], [-5.36, -0.02, 37.63], [-6.52, -1.22, 37.65], [-7.75, -1.24, 36.42], [-7.74, 3.7, 36.42], [-5.37, 1.23, 36.41], [-10.1, 1.23, 36.38], [-7.7, -0.04, 35.29], [-7.7, 2.5, 35.3], [-6.49, 1.23, 35.21], [-8.9, 1.23, 35.25], [-7.71, -2.46, 34.22], [-6.75, 0.09, 33.88], [-8.6, 2.24, 33.85], [-8.6, 0.23, 33.85], [-6.75, 2.37, 33.88]], "relaxed_positions_A": [[-8.52, 2.46, 6.7], [-6.38, 1.23, 8.4], [-8.52, 0.0, 10.41], [-8.52, 2.46, 12.06], [-6.39, 1.23, 13.75], [-6.39, 3.69, 15.76], [-8.52, 2.46, 17.46], [-6.39, 1.23, 20.42], [-8.52, 0.0, 22.12], [-8.52, 2.46, 24.12], [-6.39, 1.23, 25.81], [-6.37, 3.67, 27.56], [-8.63, 2.5, 29.75], [-6.2, 1.4, 31.11], [-4.26, 2.46, 6.7], [-2.12, 1.23, 8.4], [-4.26, 0.0, 10.41], [-4.26, 2.46, 12.06], [-2.13, 1.23, 13.75], [-2.13, 3.69, 15.76], [-4.26, 2.46, 17.46], [-2.13, 1.23, 20.42], [-4.26, 0.0, 22.12], [-4.26, 2.46, 24.12], [-2.13, 1.23, 25.81], [-2.05, 3.66, 27.38], [-4.2, 2.83, 29.28], [-2.05, 1.2, 32.22], [-6.39, -1.23, 6.7], [-4.25, 4.92, 8.4], [-6.39, 3.69, 10.41], [-6.39, -1.23, 12.06], [-4.26, 4.92, 13.75], [-4.26, 0.0, 15.76], [-6.39, -1.23, 17.46], [-4.26, 4.92, 20.42], [-6.39, 3.69, 22.12], [-6.39, -1.23, 24.12], [-4.26, 4.92, 25.81], [-4.28, 0.02, 27.39], [-6.2, -0.99, 29.46], [-4.55, 4.87, 32.52], [-10.65, -1.23, 6.7], [-8.51, -2.46, 8.4], [-10.65, -3.69, 10.41], [-10.65, -1.23, 12.06], [-8.52, -2.46, 13.75], [-8.52, 0.0, 15.76], [-10.65, -1.23, 17.46], [-8.52, -2.46, 20.42], [-10.65, -3.69, 22.12], [-10.65, -1.23, 24.12], [-8.52, -2.46, 25.81], [-8.69, 0.03, 27.59], [0.05, 2.54, 29.54], [-8.4, -2.39, 31.33], [-2.13, 6.15, 6.7], [-10.64, 1.23, 8.4], [-2.13, 3.69, 10.41], [-2.13, 6.15, 12.06], [0.0, 4.92, 13.75], [0.0, 7.38, 15.76], [-2.13, 6.15, 17.46], [0.0, 4.92, 20.42], [-2.13, 3.69, 22.12], [-2.13, 6.15, 24.12], [0.0, 4.92, 25.81], [0.04, 7.41, 27.49], [-3.44, 5.64, 29.95], [-0.18, 4.95, 31.26], [-4.29, 2.59, 44.02], [-4.29, -0.23, 44.04], [-1.56, 4.87, 43.97], [-7.03, 4.87, 43.97], [-4.29, 3.94, 43.16], [-4.29, 5.81, 43.16], [-2.88, 4.87, 42.95], [-5.71, 4.87, 42.95], [-4.29, 1.18, 41.5], [-3.12, 3.62, 41.74], [-5.46, -1.25, 41.74], [-5.46, 3.62, 41.74], [-3.12, 6.13, 41.74], [-4.29, -1.22, 40.46], [-4.29, 3.59, 40.46], [-5.47, 4.87, 40.45], [-3.11, 4.87, 40.45], [-4.29, -0.08, 39.25], [-4.29, 2.44, 39.25], [-6.63, 4.87, 39.23], [-1.95, 4.87, 39.23], [-4.31, 4.87, 38.1], [-6.61, 3.64, 37.98], [-5.46, 2.44, 37.96], [-1.91, 3.61, 37.95], [-3.07, 2.42, 37.96], [-4.25, 2.43, 36.68], [-4.25, -0.07, 36.68], [-1.99, 4.87, 36.7], [-6.6, 4.88, 36.74], [-4.32, 3.54, 35.42], [-4.32, -1.17, 35.42], [-3.21, 4.87, 35.56], [-5.57, 4.87, 35.41], [-4.26, 1.19, 34.5], [-3.09, 3.87, 34.19], [-5.6, -1.12, 34.29], [-5.66, 3.44, 34.41], [-3.09, 5.87, 34.19], [-0.74, 6.28, 44.02], [-0.74, 3.46, 44.04], [-8.66, -2.51, 43.97], [-3.48, 1.18, 43.97], [-0.74, 0.25, 43.16], [-0.74, 2.12, 43.16], [-9.98, -2.5, 42.95], [-2.16, 1.18, 42.95], [-0.74, 4.87, 41.5], [-10.22, 3.62, 41.74], [-1.91, 2.44, 41.74], [-1.91, -0.07, 41.74], [-10.22, -1.25, 41.74], [-0.74, 2.47, 40.46], [-0.74, -0.1, 40.46], [-1.92, 1.18, 40.45], [-10.21, -2.51, 40.45], [-0.74, 3.61, 39.25], [-0.74, 6.13, 39.25], [-3.08, 1.18, 39.23], [-9.05, -2.51, 39.23], [-0.75, 1.19, 38.12], [-3.07, -0.05, 37.95], [-1.9, 6.14, 37.95], [-9.09, 3.66, 37.96], [-10.25, 2.46, 37.94], [-0.77, 6.15, 36.6], [-0.78, 3.59, 36.6], [-9.1, -2.51, 36.67], [-3.01, 1.18, 36.65], [-0.74, -0.16, 35.23], [-0.73, 2.52, 35.23], [-10.1, -2.51, 35.24], [-1.96, 1.18, 35.29], [-0.64, 4.86, 34.45], [-9.91, 3.37, 34.42], [-2.04, 2.55, 34.05], [-2.05, -0.18, 34.06], [-9.91, -1.01, 34.41], [-7.84, -1.1, 44.02], [-7.84, 3.46, 44.04], [-5.11, 1.18, 43.97], [-10.58, 1.18, 43.97], [-7.84, 0.25, 43.16], [-7.84, 2.12, 43.16], [-6.43, 1.18, 42.95], [-9.26, 1.18, 42.95], [-7.84, -2.51, 41.5], [-6.67, -0.07, 41.74], [-9.01, 2.44, 41.74], [-9.01, -0.07, 41.74], [-6.67, 2.44, 41.74], [-7.84, 2.47, 40.46], [-7.84, -0.1, 40.46], [-9.02, 1.18, 40.45], [-6.66, 1.18, 40.45], [-7.84, 3.61, 39.25], [-7.84, -1.25, 39.25], [-10.18, 1.18, 39.23], [-5.5, 1.18, 39.23], [-7.83, 1.18, 37.96], [-10.25, -0.09, 37.94], [-9.09, -1.29, 37.96], [-5.46, -0.07, 37.96], [-6.61, -1.27, 37.98], [-7.84, -1.29, 36.74], [-7.84, 3.65, 36.74], [-5.46, 1.18, 36.74], [-10.21, 1.18, 36.71], [-7.81, -0.1, 35.61], [-7.8, 2.45, 35.62], [-6.59, 1.18, 35.56], [-9.0, 1.17, 35.6], [-7.85, -2.51, 34.48], [-6.84, 0.1, 34.22], [-8.74, 2.18, 34.2], [-8.74, 0.18, 34.19], [-6.86, 2.25, 34.22]], "largest_force_eV_per_A": 0.075}, "notes_on_the_results": {"warnings": ["Spin–orbit coupling may close or invert GeSb₂Te₄'s gap, so its edges may be out by a few tenths of an eV.", "A negative barrier's size isn't reliable, since the edges were corrected after the charge had settled, and the k-mesh misses the band's extremum. It means that there is little or no barrier, and that the other is about the gap.", "The joined cell has rearranged, moving an atom of Sb in GeSb₂Te₄ by 1.5 Å, and another search could end elsewhere.", "The crystals have begun to react or mix, and the values include that. These atoms have lost at least half of their shortest bonds to their own crystal, and are bonded to the other: 1 Te of GeSb₂Te₄ (from Sb to B).", "The comparison with measurements had no search of the whole zone, and took every spin–orbit shift from r²SCAN, so it doesn't test how the edges of GeSb₂Te₄ are found here."]}, "run_times": ["structure search with the learned potential PET-MAD and D3 (187 atoms): 442 s on 16 vCPUs (AMD EPYC).", "r²SCAN+rVV10 potentials and edges of a bulk crystal in our DFT code (7 atoms): 18 s on 16 vCPUs (Intel Xeon).", "HSE06 band edges of a bulk crystal in our DFT code (7 atoms): 31 s on 16 vCPUs (AMD EPYC).", "r²SCAN+rVV10 relaxation of a slab in our DFT code, 5 runs (70 to 187 atoms): 39 to 2,133 s each on 16 vCPUs (AMD EPYC, Intel Xeon).", "r²SCAN+rVV10 single point of a slab in our DFT code, 5 runs (70 to 187 atoms): 61 to 610 s each on 16 vCPUs (AMD EPYC).", "HSE06 band edges of GeSb₂Te₄, at listed points and over the zone, in our DFT code (7 atoms): 35 s on 16 vCPUs (Intel Xeon).", "HSE06 band edges of GeSb₂Te₄ over the zone, without and with spin–orbit coupling, each started from r²SCAN, in our DFT code (7 atoms): 131 s on 16 vCPUs (Intel Xeon)."]}